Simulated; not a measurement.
{"series": "Pairs of N on a site of O with a defect on a site of Al in α-Al2O3, at the charge 0", "what_changes": "the partner", "about": "These values are gathered from the members' own records, and the series may have further members that aren't given here. A pair of members is compared in the methods that have both. The methods disagree on it if two put it in opposite orders, each by more than any stated margin, and it's otherwise too close to tell if one is within that margin. Signs are counted likewise. A percentage is null where the mean size is within the margin. Agreement between methods doesn't show that they're right.", "quantities": [{"quantity": "the relaxation volume, in Å³", "methods_and_checks": ["Plane-wave PAW DFT, from supercells' stresses, with each method on its own lattice. Against measurements, and as a share of their mean size, HSE06 missed the volumes of 12 dopants in Si, Ge, GaAs and diamond by 20% on average, the pressure shifts of 16 levels in Si, Ge, GaAs and InP by 19%, and the traceless dipoles of 6 defects in Si and diamond by 26%, with every clear sign right. Most of those levels' shifts are largely the band's own. No other host was checked, and so no oxide or nitride."], "members": [{"member": "C on a site of Al", "HSE06": 0.9, "DD-r²SCAN": 0.8, "r²SCAN": 0.9}, {"member": "Ca on a site of Al", "HSE06": 14.6, "DD-r²SCAN": 14.3, "r²SCAN": 14.6}, {"member": "Ga on a site of Al", "HSE06": 5.2, "DD-r²SCAN": 5.1, "r²SCAN": 5.1}, {"member": "Ge on a site of Al", "HSE06": 3.3, "DD-r²SCAN": 3.1, "r²SCAN": 3.4}, {"member": "Hf on a site of Al", "HSE06": 12.3, "DD-r²SCAN": 12.3, "r²SCAN": 12.3}, {"member": "Mg on a site of Al", "HSE06": 7.3, "DD-r²SCAN": 7.3, "r²SCAN": 7.0}, {"member": "Si on a site of Al", "HSE06": -0.9, "DD-r²SCAN": -0.9, "r²SCAN": -0.8}, {"member": "Y on a site of Al", "HSE06": 15.4, "DD-r²SCAN": 15.4, "r²SCAN": 15.5}, {"member": "Zn on a site of Al", "HSE06": 7.8, "DD-r²SCAN": 7.8, "r²SCAN": 7.0}, {"member": "Zr on a site of Al", "HSE06": 12.2, "DD-r²SCAN": 12.3, "r²SCAN": 12.3}], "agreement": {"margin": 0.7, "all methods": {"on_each_member's_sign": {"agree": 10, "disagree": 0}, "on_each_pair's_order": {"agree": 43, "disagree": 0, "too_close_to_tell": 2}}, "DD-r²SCAN against HSE06": {"on_each_member's_sign": {"agree": 10, "disagree": 0}, "on_each_pair's_order": {"agree": 43, "disagree": 0, "too_close_to_tell": 2}, "mean_difference": -0.06, "mean_absolute_difference_as_percent_of_the_mean_size": 1.0, "mean_absolute_difference_in_changes_between_members_as_percent_of_their_mean_size": 1.9}, "r²SCAN against HSE06": {"on_each_member's_sign": {"agree": 10, "disagree": 0}, "on_each_pair's_order": {"agree": 43, "disagree": 0, "too_close_to_tell": 2}, "mean_difference": -0.08, "mean_absolute_difference_as_percent_of_the_mean_size": 2.0, "mean_absolute_difference_in_changes_between_members_as_percent_of_their_mean_size": 3.9}}}]}